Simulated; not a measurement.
{"material": "R-3m Sb₂Te₃(0001) on P3₁21 Se(10-10)", "family": "junctions of semiconductors and insulators", "design": {"substrate": "Se", "film": "Sb2Te3", "fit": 1}, "method": "One abrupt interface between two stoichiometric slabs in vacuum, at 0 K, with the film strained to the substrate. Indices are on the axes of each space group's standard setting. Each crystal was relaxed beforehand in r²SCAN+rVV10 in VASP. The learned potential PET-MAD ranked its faces and endings, and with D3 chose the arrangement, and but for magnetic metals and some other magnets set the film's thinning and inner displacements and each slab's far face, which DFT holds as they are. r²SCAN+rVV10 in our DFT code (PAW, 480 eV, dipole correction) relaxed up to 6 Å on each side of the interface, and the same atoms of each slab alone, for up to three pairs of endings. The values are those of the pair with the highest work of separation less the cost of its two cuts, which is the potential's less what the bare slabs gain in DFT. Band edges are those of the unstrained bulk crystals in HSE06, plus any spin–orbit shift, lined up by the atoms' potentials in each slab's middle, and followed to the interface along any field there. The spin–orbit shifts of Sb₂Te₃ are HSE06's own, on that build. They're how far the whole zone's edges move, against the mean potential, when the coupling is turned on. The spin–orbit shifts of Se are from r²SCAN in VASP.", "check_against_measurements": {"summary": "The valence offsets were compared with published measurements on 103 pairs, whatever face was measured, and the conduction offsets on 40, many of them derived from measured gaps. They were 0.91 and 0.93 eV off (root mean square). Half of the valence offsets were within 0.38 eV, but 19 missed by over 1 eV, and the worst by 3.9 eV. Sorted afterwards, those with a face that is said to be made neutral by a partly filled plane, or with a warning of a field, did no better than predicting no change, and those with a gap of over 6 eV were about 1.2 eV off. The work and the dipole are unchecked. About a fifth of the library was added after this comparison: most of its magnets, ordered alloys and semimetals, every crystal of over 24 atoms, and those with Pr, Nd or a noble gas.", "properties": {"valence offset": {"bar": "missed, with a mean error in a change of 0.92 eV, against a bar of 0.35 and 1.76 for predicting no change", "least_change_taken_as_resolved": "0.95 eV"}, "conduction offset": {"bar": "missed, with a mean error in a change of 0.70 eV, against a bar of 0.35 and 1.42 for predicting no change", "least_change_taken_as_resolved": "0.95 eV"}}}, "known_limit": "Our DFT code often warns that a k-mesh, which is shifted off Γ, lacks the crystal's symmetry. For 107 bulk crystals with that warning, the HSE06 gaps were within 0.1 eV of VASP's. Its effect on the slabs is untested.", "warnings": ["Nothing tests how far the two crystals would react in time, or whether this interface could be grown. Other faces, endings or oxygen contents can give very different values."], "caution": "Some of these results are doubtful; see the notes after them.", "substrate": {"formula": "Se", "space_group": "P3_121", "lattice_lengths_A": [4.312, 4.312, 5.031], "face": "(10-10)", "cells_in_the_ending": 1, "outer_planes_before_relaxing": "Se, Se at 0.9 Å, Se at 1.7 Å", "hse06_gap_eV": 1.58, "r2scan_rvv10_gap_without_spin_orbit_coupling_eV": 1.09, "spin_orbit_coupling_included": true, "bare_ionisation_energy_eV": 5.42, "bare_electron_affinity_eV": 3.85}, "film": {"formula": "Sb2Te3", "space_group": "R-3m", "lattice_lengths_A": [4.282, 4.282, 31.137], "face": "(0001)", "cells_in_the_ending": 1, "outer_planes_before_relaxing": "Te, Sb at 1.7 Å", "on_the_relaxed_bare_face": "each element's outermost atom lies at a depth of 0.0 Å for Te and 1.7 Å for Sb", "note": "The lattice lengths are the unstrained crystal's, and the bare levels the strained film's.", "hse06_gap_eV": null, "r2scan_rvv10_gap_without_spin_orbit_coupling_eV": 0.32, "spin_orbit_coupling_included": true, "bare_ionisation_energy_eV": null, "bare_electron_affinity_eV": null}, "fit": "4 cells of Sb₂Te₃(0001) on 3 of Se(10-10), with [1-210] along [1-210], in 65.1 Å² and 114 atoms; the film is strained by +1.8% and +0.7% in the plane and −1.4% along its normal", "values": {"valence_offset_eV": null, "conduction_offset_eV": null, "work_of_separation_J_per_m2": 0.24, "shortest_distance_across_A": 3.39, "interface_dipole_eV": -0.07, "alignment": null}, "standard_errors": {}, "definitions": {"valence_offset_eV": "The film's valence edge less the substrate's.", "conduction_offset_eV": "The film's conduction edge less the substrate's.", "work_of_separation_J_per_m2": "The energy to part the interface into two relaxed slabs, with the film still strained.", "shortest_distance_across_A": "The shortest distance between an atom of the substrate and one of the film.", "interface_dipole_eV": "How far joining raises the film's levels against the substrate's, from where a common vacuum level puts them."}, "search": ["the learned potential PET-MAD, with D3's dispersion, relaxed 32 placings, and has a work of separation of 0.24 J/m² for this one", "Se ends, before relaxing and in one cell of its face, in Se, Se at 0.9 Å, Se at 1.7 Å", "Sb₂Te₃ ends, before relaxing and in one cell of its face, in Te, Sb at 1.7 Å"], "other_endings": [], "bonding": "shortest distance across 3.39 Å (Te–Se, the film's atom first); contacts within 1.17 times their covalent radii and 0.7 Å of both atoms' shortest: none", "structure": {"cell_A": [[4.312, 0.0, 0.0], [0.0, 15.094, 0.0], [0.0, 0.0, 64.8]], "symbols": "Se Se Se Se Se Se Se Se Se Se Se Se Se Se Se Se Se Se Se Se Se Se Se Se Se Se Se Se Se Se Se Se Se Se Se Se Se Se Se Se Se Se Se Se Se Se Se Se Se Se Se Se Se Se Te Sb Te Sb Te Te Sb Te Sb Te Te Sb Te Sb Te Te Sb Te Sb Te Te Sb Te Sb Te Te Sb Te Sb Te Te Sb Te Sb Te Te Sb Te Sb Te Te Sb Te Sb Te Te Sb Te Sb Te Te Sb Te Sb Te Te Sb Te Sb Te", "substrate_atoms": 54, "positions_from_the_learned_potential_A": [[2.6, 14.99, 6.7], [1.18, 1.6, 7.48], [2.62, 3.26, 8.4], [0.46, 15.08, 10.58], [3.33, 1.68, 11.42], [0.49, 3.35, 12.28], [2.65, 0.0, 14.31], [1.17, 1.68, 15.16], [2.65, 3.35, 16.01], [0.49, 0.0, 18.04], [3.33, 1.68, 18.89], [0.49, 3.35, 19.74], [2.65, 0.0, 21.78], [1.2, 1.7, 22.61], [2.65, 3.37, 23.47], [0.35, 0.09, 25.48], [3.18, 1.7, 26.37], [0.24, 3.33, 27.4], [2.6, 4.93, 6.7], [1.18, 6.63, 7.48], [2.62, 8.29, 8.4], [0.46, 5.02, 10.58], [3.33, 6.71, 11.42], [0.49, 8.39, 12.28], [2.65, 5.03, 14.31], [1.17, 6.71, 15.16], [2.65, 8.39, 16.01], [0.49, 5.03, 18.04], [3.33, 6.71, 18.89], [0.49, 8.39, 19.74], [2.65, 5.03, 21.78], [1.2, 6.71, 22.67], [2.64, 8.41, 23.49], [0.53, 5.05, 25.78], [3.44, 6.77, 26.62], [0.6, 8.48, 27.34], [2.6, 9.96, 6.7], [1.18, 11.66, 7.48], [2.62, 13.32, 8.4], [0.46, 10.05, 10.58], [3.33, 11.74, 11.42], [0.49, 13.42, 12.28], [2.65, 10.06, 14.31], [1.17, 11.74, 15.16], [2.65, 13.42, 16.01], [0.49, 10.06, 18.04], [3.33, 11.74, 18.89], [0.49, 13.42, 19.74], [2.65, 10.06, 21.78], [1.17, 11.73, 22.62], [2.6, 13.42, 23.48], [0.52, 10.15, 25.67], [3.38, 11.81, 26.6], [0.46, 13.6, 27.26], [0.79, 7.59, 58.1], [2.95, 6.32, 56.43], [0.79, 5.05, 54.47], [2.95, 3.78, 52.53], [2.95, 6.29, 50.85], [0.79, 5.05, 47.88], [0.79, 7.57, 46.19], [2.95, 6.3, 44.24], [0.79, 5.03, 42.3], [2.95, 3.78, 40.62], [2.95, 6.31, 37.64], [0.79, 5.05, 35.96], [0.8, 7.54, 34.05], [2.94, 6.3, 32.08], [0.83, 5.09, 30.39], [2.95, 3.81, 58.1], [0.8, 2.55, 56.43], [2.95, 1.28, 54.47], [0.79, 0.0, 52.53], [0.79, 2.52, 50.85], [2.95, 1.28, 47.88], [2.95, 3.79, 46.19], [0.79, 2.53, 44.24], [2.95, 1.26, 42.3], [0.79, 0.0, 40.62], [0.79, 2.54, 37.64], [2.95, 1.28, 35.96], [2.95, 3.78, 34.0], [0.81, 2.52, 32.03], [2.95, 1.24, 30.36], [0.79, 0.04, 58.1], [2.95, 13.87, 56.43], [0.79, 12.6, 54.47], [2.95, 11.32, 52.53], [2.95, 13.84, 50.85], [0.79, 12.6, 47.88], [0.79, 0.02, 46.19], [2.95, 13.85, 44.24], [0.79, 12.58, 42.3], [2.95, 11.32, 40.62], [2.95, 13.86, 37.64], [0.79, 12.6, 35.96], [0.8, 0.02, 34.0], [2.96, 13.83, 32.06], [0.81, 12.5, 30.43], [2.95, 11.36, 58.1], [0.8, 10.1, 56.43], [2.95, 8.83, 54.47], [0.79, 7.55, 52.53], [0.79, 10.06, 50.85], [2.95, 8.83, 47.88], [2.95, 11.34, 46.19], [0.79, 10.08, 44.24], [2.95, 8.81, 42.3], [0.79, 7.55, 40.62], [0.79, 10.09, 37.64], [2.95, 8.83, 35.96], [2.93, 11.34, 34.04], [0.79, 10.04, 32.11], [2.91, 8.81, 30.43]], "relaxed_positions_A": [[2.6, 14.99, 6.7], [1.18, 1.6, 7.48], [2.62, 3.26, 8.4], [0.46, 15.08, 10.58], [3.33, 1.68, 11.42], [0.49, 3.35, 12.28], [2.65, 0.0, 14.31], [1.17, 1.68, 15.16], [2.65, 3.35, 16.01], [0.49, 0.0, 18.04], [3.33, 1.68, 18.89], [0.49, 3.35, 19.74], [2.65, 0.0, 21.78], [1.19, 1.69, 22.61], [2.66, 3.37, 23.48], [0.38, 0.08, 25.44], [3.19, 1.69, 26.33], [0.27, 3.33, 27.36], [2.6, 4.93, 6.7], [1.18, 6.63, 7.48], [2.62, 8.29, 8.4], [0.46, 5.02, 10.58], [3.33, 6.71, 11.42], [0.49, 8.39, 12.28], [2.65, 5.03, 14.31], [1.17, 6.71, 15.16], [2.65, 8.39, 16.01], [0.49, 5.03, 18.04], [3.33, 6.71, 18.89], [0.49, 8.39, 19.74], [2.65, 5.03, 21.78], [1.19, 6.71, 22.67], [2.65, 8.4, 23.5], [0.52, 5.03, 25.71], [3.41, 6.77, 26.55], [0.59, 8.47, 27.3], [2.6, 9.96, 6.7], [1.18, 11.66, 7.48], [2.62, 13.32, 8.4], [0.46, 10.05, 10.58], [3.33, 11.74, 11.42], [0.49, 13.42, 12.28], [2.65, 10.06, 14.31], [1.17, 11.74, 15.16], [2.65, 13.42, 16.01], [0.49, 10.06, 18.04], [3.33, 11.74, 18.89], [0.49, 13.42, 19.74], [2.65, 10.06, 21.78], [1.16, 11.73, 22.62], [2.61, 13.42, 23.49], [0.52, 10.14, 25.62], [3.37, 11.81, 26.52], [0.46, 13.58, 27.23], [0.8, 7.6, 58.12], [2.96, 6.33, 56.45], [0.8, 5.06, 54.49], [2.95, 3.79, 52.55], [2.95, 6.3, 50.87], [0.8, 5.06, 47.9], [0.8, 7.58, 46.22], [2.95, 6.31, 44.27], [0.8, 5.04, 42.32], [2.95, 3.78, 40.64], [2.95, 6.32, 37.66], [0.8, 5.06, 35.98], [0.81, 7.54, 34.05], [2.94, 6.31, 32.07], [0.83, 5.08, 30.37], [2.96, 3.82, 58.12], [0.8, 2.56, 56.45], [2.96, 1.29, 54.49], [0.8, 0.01, 52.55], [0.8, 2.53, 50.87], [2.95, 1.29, 47.9], [2.95, 3.8, 46.22], [0.8, 2.54, 44.27], [2.95, 1.27, 42.32], [0.8, 0.01, 40.64], [0.8, 2.55, 37.66], [2.95, 1.29, 35.98], [2.95, 3.77, 34.0], [0.81, 2.52, 32.03], [2.95, 1.23, 30.34], [0.8, 0.05, 58.12], [2.96, 13.88, 56.45], [0.8, 12.61, 54.49], [2.95, 11.33, 52.55], [2.95, 13.85, 50.87], [0.8, 12.61, 47.9], [0.8, 0.03, 46.22], [2.95, 13.86, 44.27], [0.8, 12.59, 42.32], [2.95, 11.33, 40.64], [2.95, 13.87, 37.66], [0.8, 12.61, 35.98], [0.8, 0.02, 33.99], [2.96, 13.84, 32.06], [0.81, 12.5, 30.42], [2.96, 11.37, 58.12], [0.8, 10.11, 56.45], [2.96, 8.84, 54.49], [0.8, 7.56, 52.55], [0.8, 10.07, 50.87], [2.95, 8.84, 47.9], [2.95, 11.35, 46.22], [0.8, 10.08, 44.27], [2.95, 8.82, 42.32], [0.8, 7.56, 40.64], [0.8, 10.1, 37.66], [2.95, 8.83, 35.98], [2.93, 11.34, 34.04], [0.79, 10.04, 32.1], [2.91, 8.81, 30.41]], "largest_force_eV_per_A": 0.035}, "notes_on_the_results": {"warnings": ["Over the whole zone, and with spin–orbit coupling, HSE06 leaves Sb₂Te₃ next to no gap, so it has no band edges to line up."], "why_null": "Values of hse06_gap_eV, bare_ionisation_energy_eV, bare_electron_affinity_eV, valence_offset_eV, conduction_offset_eV and alignment that aren't known to be sound are left out."}, "run_times": ["structure search with the learned potential PET-MAD and D3 (114 atoms): 163 s on 16 vCPUs (AMD EPYC).", "r²SCAN+rVV10 potentials and edges of a bulk crystal in our DFT code, 2 runs (3 to 5 atoms): 5 to 14 s each on 16 vCPUs (AMD EPYC, Intel Xeon).", "HSE06 band edges of a bulk crystal in our DFT code, 2 runs (3 to 5 atoms): 10 to 12 s each on 16 vCPUs (AMD EPYC).", "r²SCAN+rVV10 relaxation of a slab in our DFT code, 3 runs (54 to 114 atoms): 44 to 346 s each on 16 vCPUs (AMD EPYC).", "r²SCAN+rVV10 single point of a slab in our DFT code, 3 runs (54 to 114 atoms): 32 to 251 s each on 16 vCPUs (AMD EPYC).", "HSE06 band edges of Se, at listed points and over the zone, in our DFT code (3 atoms): 19 s on 16 vCPUs (AMD EPYC).", "HSE06 band edges of Sb₂Te₃, at listed points and over the zone, in our DFT code (5 atoms): 10 s on 16 vCPUs (AMD EPYC).", "HSE06 band edges of Sb₂Te₃ over the zone, without and with spin–orbit coupling, each started from r²SCAN, in our DFT code (5 atoms): 398 s on 16 vCPUs (Intel Xeon)."]}